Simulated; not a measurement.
{"property": "nucleation of a metal on a surface: a small cluster, flat against heaped", "metal": "Ta", "atoms": 2, "substrate": "bare AlN(10-10)", "series": ["Ta clusters on bare AlN(10-10), by the number of atoms", "Clusters of 2 atoms on bare AlN(10-10), by the metal", "Clusters of 2 Ta atoms, by the substrate"], "slab": "The slab was cut from the bulk crystal, with 4 bilayers and a bare, relaxed back. The lowest 2 are held. Its cell has 96 atoms.", "method": "Plane-wave PAW DFT, with a dipole correction, a 2×2 k-mesh and 0.03 eV of Gaussian smearing, from which the energies are extrapolated to none. r²SCAN+rVV10 (cutoff 510 eV) chose the structures. PBEsol (510 eV) and rev-vdW-DF2 (510 eV) relaxed those again wherever they give a value, with no wider search. All are on r²SCAN+rVV10's lattice. HSE06+D3(BJ) (510 eV) gives single points on r²SCAN+rVV10's structures. In the DFT code each final energy had a search for lower electronic states with collinear spins, which doesn't try every magnetic order. There is no spin–orbit, zero-point or thermal term, and no vibrations were calculated. The free atom is in each method's lowest state, which needn't be the real atom's.", "search": "The learned potentials PET-MAD-S v1.6.0 and PET-OMat-S v1.0.0 (with D3) and a third one relaxed 350 random, grown and altered starts, and any that split or came within 4.3 Å of its periodic image was dropped. r²SCAN+rVV10 at 450 eV on a 1×1 k-mesh shifted off Γ began to relax 11 of their low structures, and went on with 6, of which 3 had the full settings. A potential also chose some of the relaxations' steps, but every structure here ends on DFT's own forces (at most 0.06 eV/Å, or 0.08 in the other relaxed methods).", "definitions": "A cluster is heaped if an atom sits on top of others, or stands over 1.2 Å above one and clearly further from the slab, so an upright one counts. Any other is called flat, and can be tilted, puckered or even three-dimensional. Either may be a saddle. One under which a bond of the slab has parted counts apart, as reacted. Reactions, alloying and defects weren't searched for. But for their difference, the energies are of the lower of flat and heaped, and a positive binding is a gain.", "known_errors": "This method missed our own marks against measurements. In r²SCAN+rVV10, dimers' binding on metals had a median error of 47% (0.09 eV; always guessing the measured median gives 34%), too strong in 6 of 14, with the right sign in 10 of 11 changes over 0.1 eV. Lone atoms' binding, nearly all on metals, had a median error of 26% (0.53 eV; always guessing the measured median gives 15%), too strong in 21 of 26, with the right sign in 48 of 62 changes over 0.1 eV. Whether the flat cluster of six is the lower gave the observed wetting in 50 of 59 pairs, and wrongly said 'wets' in 9 and 'does not wet' in 0, while guessing that metals alone are wetted gets 50. No nitride, silica or passivated face was among these. A search of twice the effort from another seed, on 25 random pairs of this sort, ended over 0.1 eV lower for 8 of 129 structures and as much higher for 1 (by at most 1.2 eV, or 11% of that one's binding against free atoms). It found 6 forms that the first hadn't, and missed 3. With a denser mesh (and a metal one layer thicker) or a wider sheet, the binding per atom of 12 clusters of four against free atoms moved by at most 0.09 eV (2%). Heaped less flat moved by at most 0.11 eV (10% of its mean size), but for one case whose new search missed the lowest heap, by 2.0 eV.", "doubts": ["Some of these results are doubtful; see the notes after them."], "energies_eV": {"binding per atom, against lone adatoms": {"r²SCAN+rVV10": 0.61, "HSE06+D3(BJ)": 0.59}, "binding of the last atom, against a lone adatom": {"r²SCAN+rVV10": 1.21, "HSE06+D3(BJ)": 1.19}, "energy per atom over the bulk metal": {"r²SCAN+rVV10": 3.06, "PBEsol": 3.06, "rev-vdW-DF2": 2.85}, "binding per atom, against free atoms": {"r²SCAN+rVV10": 5.24, "PBEsol": 5.87, "rev-vdW-DF2": 5.4, "HSE06+D3(BJ)": 5.19}}, "agreement_on_the_sign": {"binding per atom, against lone adatoms": "all 2 methods agree"}, "forms_not_found": {"heaped": "The potentials' search gave no heaped structure, so DFT tried none."}, "reacted_over_the_lowest_intact_in_r²SCAN+rVV10_eV": -0.16, "structures_in_r²SCAN+rVV10": {"surface_cell_ang": [[10.56, 0.0], [-4.69, 8.77]], "flat": {"shape": "a line", "raised_atoms": 0, "distances_between_neighbours_ang": [2.42], "each_atom's_nearest_in_the_slab_ang": ["N 1.96", "N 1.96"], "heights_over_the_clean_slab's_highest_atom_but_H_ang": [1.83, 1.92], "largest_move_of_a_slab_atom_but_H_ang": 0.39, "bader_charge_e": 0.54, "atoms'_Hirshfeld_moments_muB": [0.1, -0.2], "moment_of_the_cell_muB": 0.0, "highest_filled_and_lowest_empty_level_on_the_mesh_from_the_vacuum_eV": [-3.74, -2.99], "binding_within_the_cluster_lifted_off_and_frozen_eV": 3.68, "binding_of_that_frozen_cluster_to_the_slab_eV": 6.81, "distance_to_its_periodic_image_ang": 8.3, "atoms_from_its_middle_ang": ["Ta -1.16 -0.36 -0.04", "Ta 1.16 0.36 0.04"], "nearest_slab_atoms_ang": ["N -1.23 -0.77 -1.96", "N 1.49 0.72 -1.85", "Al 2.41 -1.10 -1.79", "Al -0.26 -2.40 -1.84", "Al -0.13 0.52 -2.76", "Al -2.94 -1.00 -2.71", "Al -2.68 2.01 -1.88"]}, "reacted": {"shape": "a line", "distances_between_neighbours_ang": [2.51], "each_atom's_nearest_in_the_slab_ang": ["N 1.86", "N 1.86"], "heights_over_the_clean_slab's_highest_atom_but_H_ang": [1.8, 1.81], "slab_bonds_parted": {"Al–Al": 4, "Al–N": 2}, "largest_move_of_a_slab_atom_but_H_ang": 0.98, "bader_charge_e": 0.47, "atoms'_Hirshfeld_moments_muB": [0.7, 0.6], "moment_of_the_cell_muB": 2.0, "highest_filled_and_lowest_empty_level_on_the_mesh_from_the_vacuum_eV": [-3.5, -2.83], "distance_to_its_periodic_image_ang": 8.4, "atoms_from_its_middle_ang": ["Ta 1.10 0.59 0.00", "Ta -1.10 -0.59 0.00"], "nearest_slab_atoms_ang": ["N 1.01 1.36 -1.70", "N -1.69 -0.08 -1.69", "Al -0.30 -2.63 -1.58", "Al 2.36 -1.21 -1.57", "Al -0.55 1.02 -2.61", "Al 2.23 2.43 -2.57", "Al -3.26 -0.51 -2.57"]}}, "states_in_HSE06+D3(BJ)": {"flat": {"moment_of_the_cell_muB": 0.0, "highest_filled_and_lowest_empty_level_on_the_mesh_from_the_vacuum_eV": [-3.88, -2.74]}, "clean slab": {"band_edges_from_the_vacuum_on_a_2x2_mesh_through_Gamma_eV": [-6.3, -2.43]}}, "lone_adatom": {"binding_against_the_free_atom_eV": {"r²SCAN+rVV10": 4.64, "HSE06+D3(BJ)": 4.6}, "in_r²SCAN+rVV10": {"each_atom's_nearest_in_the_slab_ang": ["N 1.96, N 2.07"], "heights_over_the_clean_slab's_highest_atom_but_H_ang": [1.46], "largest_move_of_a_slab_atom_but_H_ang": 0.53, "bader_charge_e": 0.41, "atoms'_Hirshfeld_moments_muB": [0.8], "moment_of_the_cell_muB": 1.0, "highest_filled_and_lowest_empty_level_on_the_mesh_from_the_vacuum_eV": [-3.84, -2.94]}}, "free_atom's_unpaired_electrons": {"r²SCAN+rVV10": 3.0, "PBEsol": 3.0, "rev-vdW-DF2": 3.0, "HSE06+D3(BJ)": 3.0}, "bulk_metal_cohesive_energy_eV": {"r²SCAN+rVV10": 8.3, "PBEsol": 8.93, "rev-vdW-DF2": 8.26}, "clean_slab_in_r²SCAN+rVV10": {"band_edges_from_the_vacuum_on_a_2x2_mesh_through_Gamma_eV": [-5.83, -2.68]}, "notes_on_the_results": {"doubts": ["With 2 Ta a reacted structure lies lower in r²SCAN+rVV10, so the intact ones that the energies use are only metastable."]}, "run_times": ["relaxations with a learned potential, and not DFT, 5 runs (97 to 98 atoms): 1 to 13 s each on one shared H100.", "search for a cluster's structures on the learned potential PET-MAD-S v1.6.0, 2 runs (97 to 98 atoms): 154 to 345 s each on 8 vCPUs (Intel Xeon).", "search for a cluster's structures on the learned potential PET-OMat-S v1.0.0, 2 runs (97 to 98 atoms): 165 to 282 s each on 8 vCPUs (Intel Xeon).", "r²SCAN+rVV10 points of a first look at a cluster, in the DFT code, 11 runs (97 to 98 atoms): 127 to 491 s each on 8 vCPUs (AMD EPYC 9755).", "r²SCAN+rVV10 points of a first look at a cluster (first steps chosen on PET-MAD-S v1.6.0, corrected to them), in the DFT code, 4 runs (97 to 98 atoms): 174 to 259 s each on 8 vCPUs (AMD EPYC 9755).", "r²SCAN+rVV10 points of a first look at a cluster (first steps chosen on PET-OMat-S v1.0.0, corrected to them), in the DFT code, 5 runs (97 to 98 atoms): 187 to 474 s each on 8 vCPUs (AMD EPYC 9755).", "r²SCAN+rVV10 points that relax a cluster, in the DFT code, 6 runs (97 to 98 atoms): 43 to 229 s each on 8 vCPUs (AMD EPYC 9755).", "r²SCAN+rVV10 points that relax a cluster (first steps chosen on PET-OMat-S v1.0.0, corrected to them), in the DFT code, 2 runs (98 atoms): 149 to 324 s each on 8 vCPUs (AMD EPYC 9755).", "r²SCAN+rVV10 points that relax a cluster, with the search for lower states, in the DFT code, 2 runs (98 atoms): 356 to 656 s each on 16 vCPUs (AMD EPYC).", "r²SCAN+rVV10 points that relax a cluster, with the search for lower states (first steps chosen on PET-OMat-S v1.0.0, corrected to them), in the DFT code (98 atoms): 260 s on 16 vCPUs (AMD EPYC).", "PBEsol points that relax a cluster, with the search for lower states, in the DFT code (98 atoms): 304 s on 16 vCPUs (Intel Xeon).", "rev-vdW-DF2 points that relax a cluster, with the search for lower states, in the DFT code (98 atoms): 354 s on 16 vCPUs (Intel Xeon).", "HSE06+D3(BJ) single point of a cluster on its slab, with the search for lower states, in the DFT code, 2 runs (97 to 98 atoms): 477 to 1,422 s each on 32 vCPUs (AMD EPYC 9755, Intel Xeon).", "r²SCAN+rVV10 single points of a cluster lifted off its slab, with the search for lower states, in the DFT code (2 atoms): 219 s on 8 vCPUs (AMD EPYC 9755).", "r²SCAN+rVV10 relaxation of a clean slab (96 atoms): 105 s on 16 vCPUs (AMD EPYC).", "test of whether clusters break a slab's bonds, on the learned potential PET-MAD-S v1.6.0 (100 atoms): 265 s on 4 vCPUs (AMD EPYC).", "test of whether clusters break a slab's bonds, on the learned potential PET-OMat-S v1.0.0 (100 atoms): 273 s on 4 vCPUs (AMD EPYC).", "drawing of a cluster's random starts, 8 runs (97 to 100 atoms): 2 to 3 s each on 4 vCPUs (AMD EPYC, Intel Xeon).", "r²SCAN+rVV10 points that relax a cluster (first steps chosen on PET-MAD-S v1.6.0, corrected to them), in the DFT code, 2 runs (97 atoms): 109 to 154 s each on 8 vCPUs (AMD EPYC 9755).", "r²SCAN+rVV10 points that relax a cluster, with the search for lower states (first steps chosen on PET-MAD-S v1.6.0, corrected to them), in the DFT code, 2 runs (97 atoms): 232 to 306 s each on 16 vCPUs (Intel Xeon).", "PBEsol relaxation of a clean slab, 2 runs (96 atoms): 12 to 35 s each on 16 vCPUs (AMD EPYC).", "PBEsol points that relax a cluster, with the search for lower states (first steps chosen on PET-MAD-S v1.6.0, corrected to them), in the DFT code (97 atoms): 137 s on 16 vCPUs (AMD EPYC).", "rev-vdW-DF2 relaxation of a clean slab, 2 runs (96 atoms): 19 to 56 s each on 16 vCPUs (AMD EPYC).", "rev-vdW-DF2 points that relax a cluster, with the search for lower states (first steps chosen on PET-MAD-S v1.6.0, corrected to them), in the DFT code (97 atoms): 335 s on 16 vCPUs (AMD EPYC 9755).", "r²SCAN+rVV10 single point of a clean slab, with the search for lower states, in the DFT code (96 atoms): 53 s on 16 vCPUs (AMD EPYC).", "r²SCAN+rVV10 states of a free atom in the DFT code (1 atoms): 64 s on 8 vCPUs (AMD EPYC).", "r²SCAN+rVV10 relaxation of a bulk metal in the DFT code (1 atoms): 15 s on 8 vCPUs (AMD EPYC).", "r²SCAN+rVV10 single point of a clean slab, for its band edges, in the DFT code (96 atoms): 10 s on one H200.", "PBEsol single point of a clean slab, with the search for lower states, in the DFT code (96 atoms): 61 s on 16 vCPUs (AMD EPYC).", "PBEsol states of a free atom in the DFT code (1 atoms): 22 s on 8 vCPUs (AMD EPYC).", "PBEsol relaxation of a bulk metal in the DFT code (1 atoms): 12 s on 8 vCPUs (AMD EPYC).", "rev-vdW-DF2 single point of a clean slab, with the search for lower states, in the DFT code (96 atoms): 62 s on 16 vCPUs (AMD EPYC).", "rev-vdW-DF2 states of a free atom in the DFT code (1 atoms): 44 s on 8 vCPUs (AMD EPYC).", "rev-vdW-DF2 relaxation of a bulk metal in the DFT code (1 atoms): 13 s on 8 vCPUs (AMD EPYC).", "HSE06+D3(BJ) single point of a clean slab, with the search for lower states, in the DFT code (96 atoms): 27 s on one H200.", "HSE06+D3(BJ) states of a free atom in the DFT code (1 atoms): 63 s on 8 vCPUs (AMD EPYC).", "HSE06+D3(BJ) single point of a clean slab, for its band edges, in the DFT code (96 atoms): 9 s on one H100."]}